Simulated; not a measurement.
{"property": "nucleation of a metal on a surface: a small cluster, flat against heaped", "metal": "Rh", "atoms": 5, "substrate": "fluorinated α-Al₂O₃(0001), with 15.3 bridging F per nm²", "series": ["Rh clusters on fluorinated α-Al₂O₃(0001), with 15.3 bridging F per nm², by the number of atoms", "Clusters of 5 atoms on fluorinated α-Al₂O₃(0001), with 15.3 bridging F per nm², by the metal", "Clusters of 5 Rh atoms, by the substrate"], "slab": "The slab was cut from the bulk crystal, with 4 Al–O₃–Al layers, of which the lowest is held. Each outer Al and its three O were replaced by three F. Its back has the same ending, which is held too. Its cell has 126 atoms.", "method": "Plane-wave PAW DFT, with a dipole correction, a 2×2 k-mesh and 0.03 eV of Gaussian smearing, from which the energies are extrapolated to none. r²SCAN+rVV10 (cutoff 570 eV) chose the structures. PBEsol (510 eV) and rev-vdW-DF2 (510 eV) relaxed those again wherever they give a value, with no wider search. All are on r²SCAN+rVV10's lattice. In the DFT code each final energy had a search for lower electronic states with collinear spins, which doesn't try every magnetic order. There is no spin–orbit, zero-point or thermal term, and no vibrations were calculated. The free atom is in each method's lowest state, which needn't be the real atom's.", "search": "The learned potentials PET-MAD-S v1.6.0 and PET-OMat-S v1.0.0 (with D3) and a third one relaxed 486 random, grown and altered starts, and any that split or came within 4.3 Å of its periodic image was dropped. r²SCAN+rVV10 at 450 eV on a 1×1 k-mesh shifted off Γ began to relax 19 of their low structures, and went on with 7, of which 3 had the full settings. A potential also chose some of the relaxations' steps, but every structure here ends on DFT's own forces (at most 0.06 eV/Å, or 0.08 in the other relaxed methods).", "definitions": "A cluster is heaped if an atom sits on top of others, or stands over 1.2 Å above one and clearly further from the slab, so an upright one counts. Any other is called flat, and can be tilted, puckered or even three-dimensional. Either may be a saddle. One under which a bond of the slab has parted counts apart, as reacted. Reactions, alloying and defects weren't searched for. But for their difference, the energies are of the lower of flat and heaped, and a positive binding is a gain.", "known_errors": "This method missed our own marks against measurements. In r²SCAN+rVV10, dimers' binding on metals had a median error of 47% (0.09 eV; always guessing the measured median gives 34%), too strong in 6 of 14, with the right sign in 10 of 11 changes over 0.1 eV. Lone atoms' binding, nearly all on metals, had a median error of 26% (0.53 eV; always guessing the measured median gives 15%), too strong in 21 of 26, with the right sign in 48 of 62 changes over 0.1 eV. Whether the flat cluster of six is the lower gave the observed wetting in 50 of 59 pairs, and wrongly said 'wets' in 9 and 'does not wet' in 0, while guessing that metals alone are wetted gets 50. No nitride, silica or passivated face was among these. A search of twice the effort from another seed, on 25 random pairs of this sort, ended over 0.1 eV lower for 8 of 129 structures and as much higher for 1 (by at most 1.2 eV, or 11% of that one's binding against free atoms). It found 6 forms that the first hadn't, and missed 3. With a denser mesh (and a metal one layer thicker) or a wider sheet, the binding per atom of 12 clusters of four against free atoms moved by at most 0.09 eV (2%). Heaped less flat moved by at most 0.11 eV (10% of its mean size), but for one case whose new search missed the lowest heap, by 2.0 eV.", "doubts": ["Some of these results are doubtful; see the notes after them."], "note": "Its flat form's atoms differ in height by 1.0 Å, so that form isn't a level layer.", "energies_eV": {"heaped less flat, for the whole cluster (positive if flat is lower)": {"r²SCAN+rVV10": -1.15, "PBEsol": -1.28, "rev-vdW-DF2": -1.12}, "binding per atom, against lone adatoms": {"r²SCAN+rVV10": 2.56, "PBEsol": 3.45, "rev-vdW-DF2": 3.02}, "binding of the last atom, against a lone adatom": {"r²SCAN+rVV10": 3.67, "PBEsol": 4.89, "rev-vdW-DF2": 4.29}, "energy per atom over the bulk metal": {"r²SCAN+rVV10": 3.03, "PBEsol": 3.21, "rev-vdW-DF2": 2.96}, "binding per atom, against free atoms": {"r²SCAN+rVV10": 2.76, "PBEsol": 3.47, "rev-vdW-DF2": 3.15}, "binding against two clusters, of 3 and 2 atoms": {"r²SCAN+rVV10": 4.78, "PBEsol": 5.38, "rev-vdW-DF2": 4.77}}, "agreement_on_the_sign": {"heaped less flat, for the whole cluster (positive if flat is lower)": "all 3 methods agree", "binding per atom, against lone adatoms": "all 3 methods agree"}, "structures_in_r²SCAN+rVV10": {"surface_cell_ang": [[12.58, 0.0], [-6.29, 10.89]], "flat": {"shape": "three-dimensional", "raised_atoms": 0, "distances_between_neighbours_ang": [2.32, 2.33, 2.33, 2.39, 2.39, 2.42], "each_atom's_nearest_in_the_slab_ang": ["F 3.67", "F 3.92", "F 3.25", "F 3.32", "F 3.13, F 3.19, F 3.23"], "heights_over_the_clean_slab's_highest_atom_but_H_ang": [3.56, 3.74, 3.04, 2.82, 2.72], "largest_move_of_a_slab_atom_but_H_ang": 0.03, "bader_charge_e": 0.11, "atoms'_Hirshfeld_moments_muB": [1.2, 1.2, 1.4, 1.4, 1.7], "moment_of_the_cell_muB": 7.0, "highest_filled_and_lowest_empty_level_on_the_mesh_from_the_vacuum_eV": [-4.47, -3.96], "binding_within_the_cluster_lifted_off_and_frozen_eV": 12.04, "binding_of_that_frozen_cluster_to_the_slab_eV": 0.59, "distance_to_its_periodic_image_ang": 8.4, "atoms_from_its_middle_ang": ["Rh 1.32 -0.26 0.39", "Rh -1.04 -0.74 0.56", "Rh -1.49 1.43 -0.14", "Rh 0.77 1.88 -0.35", "Rh 0.44 -2.31 -0.45"], "nearest_slab_atoms_ang": ["F 0.27 -3.87 -3.17", "F 1.38 -1.00 -3.20", "F -1.20 -1.83 -3.20", "F -0.62 0.81 -3.21", "F 2.42 1.29 -3.18", "F 0.47 3.68 -3.17", "F -2.08 2.84 -3.18", "F -3.12 0.57 -3.17"]}, "heaped": {"shape": "three-dimensional", "raised_atoms": 2, "distances_between_neighbours_ang": [2.34, 2.34, 2.34, 2.36, 2.56, 2.57, 2.57, 2.58], "each_atom's_nearest_in_the_slab_ang": ["F 2.56", "F 4.86", "F 4.87", "F 2.54", "F 3.26"], "heights_over_the_clean_slab's_highest_atom_but_H_ang": [2.53, 4.82, 4.74, 2.46, 3.21], "largest_move_of_a_slab_atom_but_H_ang": 0.02, "bader_charge_e": 0.07, "atoms'_Hirshfeld_moments_muB": [0.9, 0.9, 0.9, 0.8, 1.4], "moment_of_the_cell_muB": 5.0, "highest_filled_and_lowest_empty_level_on_the_mesh_from_the_vacuum_eV": [-3.71, -3.19], "binding_within_the_cluster_lifted_off_and_frozen_eV": 13.13, "binding_of_that_frozen_cluster_to_the_slab_eV": 0.65, "distance_to_its_periodic_image_ang": 10.1, "atoms_from_its_middle_ang": ["Rh 0.00 1.37 -1.02", "Rh -0.41 1.06 1.26", "Rh 0.67 -1.01 1.19", "Rh 1.10 -0.72 -1.09", "Rh -1.37 -0.70 -0.34"], "nearest_slab_atoms_ang": ["F 1.76 -0.67 -3.55", "F -0.19 1.73 -3.55", "F -1.30 -1.15 -3.56", "F 0.72 -2.95 -3.56"]}}, "lone_adatom": {"binding_against_the_free_atom_eV": {"r²SCAN+rVV10": 0.19, "PBEsol": 0.02, "rev-vdW-DF2": 0.13}, "in_r²SCAN+rVV10": {"each_atom's_nearest_in_the_slab_ang": ["F 3.00, F 3.01, F 3.05"], "heights_over_the_clean_slab's_highest_atom_but_H_ang": [2.44], "largest_move_of_a_slab_atom_but_H_ang": 0.01, "bader_charge_e": 0.06, "atoms'_Hirshfeld_moments_muB": [2.9], "moment_of_the_cell_muB": 3.0, "highest_filled_and_lowest_empty_level_on_the_mesh_from_the_vacuum_eV": [-4.72, -3.37]}}, "free_atom's_unpaired_electrons": {"r²SCAN+rVV10": 3.0, "PBEsol": 3.0, "rev-vdW-DF2": 3.0, "HSE06+D3(BJ)": 3.0}, "bulk_metal_cohesive_energy_eV": {"r²SCAN+rVV10": 5.79, "PBEsol": 6.67, "rev-vdW-DF2": 6.11}, "clean_slab_in_r²SCAN+rVV10": {"band_edges_from_the_vacuum_on_a_3x3_mesh_through_Gamma_eV": [-9.32, -1.61]}, "other_runs": "Those of the lone adatom, the clean slab and the other references are in this pair's record of two atoms, and each smaller cluster's in its own.", "notes_on_the_results": {"doubts": ["The program questioned the state or energy of the flat cluster in PBEsol (unconfirmed_state)."]}, "run_times": ["relaxations with a learned potential, and not DFT, 4 runs (131 atoms): 1 to 29 s each on one shared H100.", "search for a cluster's structures on the learned potential PET-MAD-S v1.6.0 (131 atoms): 764 s on 8 vCPUs (Intel Xeon).", "search for a cluster's structures on the learned potential PET-OMat-S v1.0.0 (131 atoms): 770 s on 8 vCPUs (AMD EPYC).", "r²SCAN+rVV10 points of a first look at a cluster (first steps chosen on PET-MAD-S v1.6.0, corrected to them), in the DFT code, 6 runs (131 atoms): 364 to 640 s each on 8 vCPUs (AMD EPYC 9755, Intel Xeon).", "r²SCAN+rVV10 points of a first look at a cluster (first steps chosen on PET-OMat-S v1.0.0, corrected to them), in the DFT code, 10 runs (131 atoms): 193 to 658 s each on 8 vCPUs (AMD EPYC, AMD EPYC 9755, Intel Xeon).", "r²SCAN+rVV10 points of a first look at a cluster, in the DFT code, 3 runs (131 atoms): 279 to 426 s each on 8 vCPUs (AMD EPYC 9755, Intel Xeon).", "r²SCAN+rVV10 points that relax a cluster (first steps chosen on PET-OMat-S v1.0.0, corrected to them), in the DFT code, 3 runs (131 atoms): 633 to 1,038 s each on 8 vCPUs (AMD EPYC 9755, Intel Xeon).", "r²SCAN+rVV10 points that relax a cluster (first steps chosen on PET-MAD-S v1.6.0, corrected to them), in the DFT code, 2 runs (131 atoms): 418 to 480 s each on 8 vCPUs (AMD EPYC 9755).", "r²SCAN+rVV10 points that relax a cluster, in the DFT code, 2 runs (131 atoms): 248 to 269 s each on 8 vCPUs (AMD EPYC 9755).", "r²SCAN+rVV10 points that relax a cluster, with the search for lower states (first steps chosen on PET-OMat-S v1.0.0, corrected to them), in the DFT code (131 atoms): 4,966 s on 16 vCPUs (Intel Xeon).", "r²SCAN+rVV10 points that relax a cluster, with the search for lower states, in the DFT code, 2 runs (131 atoms): 2,528 to 3,755 s each on 16 vCPUs (AMD EPYC 9755, Intel Xeon).", "PBEsol points that relax a cluster, with the search for lower states (first steps chosen on PET-OMat-S v1.0.0, corrected to them), in the DFT code (131 atoms): 1,696 s on 16 vCPUs (Intel Xeon 6975P-C).", "rev-vdW-DF2 points that relax a cluster, with the search for lower states (first steps chosen on PET-OMat-S v1.0.0, corrected to them), in the DFT code (131 atoms): 1,104 s on 16 vCPUs (Intel Xeon).", "r²SCAN+rVV10 single points of a cluster lifted off its slab, with the search for lower states, in the DFT code, 2 runs (5 atoms): 292 to 338 s each on 8 vCPUs (AMD EPYC, AMD EPYC 9755).", "PBEsol points that relax a cluster, with the search for lower states, in the DFT code (131 atoms): 539 s on 16 vCPUs (Intel Xeon).", "rev-vdW-DF2 points that relax a cluster, with the search for lower states, in the DFT code (131 atoms): 1,929 s on 16 vCPUs (Intel Xeon)."]}